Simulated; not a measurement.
{"formula": "RaMgCr2O8", "space_group": "P-3m1", "property": "effective masses", "method": {"name": "r²SCAN without spin–orbit coupling or phonons, as the bare bands' conductivity masses, averaged over each edge's carriers at 300 K", "program": "The DFT code and BoltzTraP2 26.3.1", "known_error": "We have no test on bands as narrow as its electrons', whose masses depend strongly on the functional, and whose real carriers often hop as small polarons, while in our tests the holes' masses of nine semiconductors were 13% off HSE06's."}, "notes": ["A carrier's mass is the harmonic mean over directions.", "The distance to the next band is the least at one k-point, among the states within 0.1 eV of the edge.", "Values are capped at 50 mₑ. A heavier mass is only rough, and the interpolation's noise can make it far too light.", "The remaining notes are on the crystal's structure and ground state.", "Nearly all the compounds of Ra from which the hull is built are copies of like elements' compounds, so a missing competing phase is likelier than usual.", "In a chromate or an alkali metal's vanadate, the gap in r²SCAN can be too wide, as four were by 15 to 23% in our tests."], "structure": {"cell": {"a": 5.46, "c": 7.433}, "sites": [["Ra", "1a", 0, 0, 0], ["Mg", "1b", 0, 0, 0.5], ["Cr", "2d", "1/3", "2/3", 0.2573], ["O", "2d", "1/3", "2/3", 0.0377], ["O", "6i", 0.1687, 0.8313, 0.3256]], "relaxed_in": "r²SCAN", "starting_structure": "a guess, made by putting other elements into another crystal's structure, with its cell estimated from like compounds, by learned potentials and a fit to DFT's volumes"}, "values": {"electron_mass_mₑ": 5.7, "electron_masses_by_direction_mₑ": {"in the ab plane": 5.1, "along c": 7.5}, "electron_density_of_states_mass_mₑ": 11, "effective_density_of_conduction_states_at_300_K_per_cm3": 9e+20, "conduction_bottom_at": "Γ", "distance_to_the_next_conduction_band_eV": 0.0, "hole_mass_mₑ": 2.5, "hole_masses_by_direction_mₑ": {"in the ab plane": 1.7, "along c": "over 50"}, "hole_density_of_states_mass_mₑ": 4.2, "effective_density_of_valence_states_at_300_K_per_cm3": 2.2e+20, "valence_top_at": "Γ", "distance_to_the_next_valence_band_eV": 0.18}, "ground_state": {"method": "r²SCAN", "program": "dft", "energy_above_hull_meV_per_atom": 4, "magnetic_order": "none"}, "notes_on_the_results": {"notes": ["Two bands meet at the conduction bottom, to within 5 meV.", "Holes, whose edge lies at Γ: 1.67 mₑ in the ab plane and 680 along c, with a harmonic mean of 2.50. Their density-of-states mass, with all bands and valleys, is 4.24 mₑ. At the edge's own wavevector, the next band lies 0.20 eV lower. Among the states within 0.1 eV of the edge, that vertical distance falls to about 0.18 eV."]}, "run_times": {"this_property": ["r²SCAN single point with band energies, 2 runs (12 atoms, 75 k-points): 9 s (bands at 1 k-point) and 10 s (bands at 38 k-points) on 4 vCPUs (Intel Xeon).", "r²SCAN single point with band energies, 4 runs (12 atoms, 75 k-points): from 6 s (bands at 224 k-points) to 16 s (bands at 320 k-points) on 16 vCPUs, summing to 40 s.", "BoltzTraP2, band interpolation and Boltzmann transport (12 atoms, 8 bands, 351 irreducible k-points): 8 s on 4 vCPUs (AMD EPYC).", "Together these used 12 vCPU-minutes."]}}